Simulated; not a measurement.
{"material": "R-3m NaYS₂(10-14) on Fm-3m LiBr(100)", "family": "junctions of semiconductors and insulators", "design": {"substrate": "LiBr", "film": "NaYS2", "fit": 1}, "method": "One abrupt interface between two stoichiometric slabs in vacuum, at 0 K, with the film strained to the substrate. Indices are on the axes of each space group's standard setting. Each crystal was relaxed beforehand in r²SCAN+rVV10 in VASP. The learned potential PET-MAD ranked its faces and endings, and with D3 chose the arrangement, and but for magnetic metals and some other magnets set the film's thinning and inner displacements and each slab's far face, which DFT holds as they are. r²SCAN+rVV10 in our DFT code (PAW, 480 eV, dipole correction) relaxed up to 6 Å on each side of the interface, and the same atoms of each slab alone, for up to three pairs of endings. The values are those of the pair with the highest work of separation less the cost of its two cuts, which is the potential's less what the bare slabs gain in DFT. Band edges are those of the unstrained bulk crystals in HSE06, plus any spin–orbit shift from r²SCAN in VASP, lined up by the atoms' potentials in each slab's middle, and followed to the interface along any field there.", "check_against_measurements": {"summary": "The valence offsets were compared with published measurements on 103 pairs, whatever face was measured, and the conduction offsets on 40, many of them derived from measured gaps. They were 0.91 and 0.93 eV off (root mean square). Half of the valence offsets were within 0.38 eV, but 19 missed by over 1 eV, and the worst by 3.9 eV. Sorted afterwards, those with a face that is said to be made neutral by a partly filled plane, or with a warning of a field, did no better than predicting no change, and those with a gap of over 6 eV were about 1.2 eV off. The work and the dipole are unchecked. About a fifth of the library was added after this comparison: most of its magnets, ordered alloys and semimetals, every crystal of over 24 atoms, and those with Pr, Nd or a noble gas.", "properties": {"valence offset": {"bar": "missed, with a mean error in a change of 0.92 eV, against a bar of 0.35 and 1.76 for predicting no change", "least_change_taken_as_resolved": "0.95 eV"}, "conduction offset": {"bar": "missed, with a mean error in a change of 0.70 eV, against a bar of 0.35 and 1.42 for predicting no change", "least_change_taken_as_resolved": "0.95 eV"}}}, "known_limit": "Our DFT code often warns that a k-mesh, which is shifted off Γ, lacks the crystal's symmetry. For 107 bulk crystals with that warning, the HSE06 gaps were within 0.1 eV of VASP's. Its effect on the slabs is untested.", "warnings": ["Nothing tests how far the two crystals would react in time, or whether this interface could be grown. Other faces, endings or oxygen contents can give very different values."], "substrate": {"formula": "LiBr", "space_group": "Fm-3m", "lattice_lengths_A": [5.442, 5.442, 5.442], "face": "(100)", "cells_in_the_ending": 1, "outer_planes_before_relaxing": "LiBr, LiBr at 2.7 Å", "on_the_relaxed_bare_face": "each element's outermost atom lies at a depth of 0.0 Å for Br and 0.2 Å for Li", "hse06_gap_eV": 6.13, "r2scan_rvv10_gap_without_spin_orbit_coupling_eV": 5.91, "spin_orbit_coupling_included": true, "bare_ionisation_energy_eV": 7.13, "bare_electron_affinity_eV": 1.0}, "film": {"formula": "NaYS2", "space_group": "R-3m", "lattice_lengths_A": [3.959, 3.959, 19.667], "face": "(10-14)", "cells_in_the_ending": 1, "outer_planes_before_relaxing": "NaYS₂, NaYS₂ at 2.9 Å", "on_the_relaxed_bare_face": "each element's outermost atom lies at a depth of 0.0 Å for S, 0.2 Å for Na and 0.3 Å for Y", "note": "The lattice lengths are the unstrained crystal's, and the bare levels the strained film's.", "hse06_gap_eV": 3.18, "r2scan_rvv10_gap_without_spin_orbit_coupling_eV": 2.63, "spin_orbit_coupling_included": true, "bare_ionisation_energy_eV": 5.77, "bare_electron_affinity_eV": 2.58}, "fit": "1 cell of NaYS₂(10-14) on 2 of LiBr(100), with [1-210] along [011], in 29.6 Å² and 56 atoms; the film is strained by −2.8% and −3.7% in the plane and +1.8% along its normal", "values": {"valence_offset_eV": 0.82, "conduction_offset_eV": -2.13, "work_of_separation_J_per_m2": 0.74, "shortest_distance_across_A": 2.51, "interface_dipole_eV": -0.55, "alignment": "straddling (type I), with the lower conduction edge in NaYS₂ and the higher valence edge in NaYS₂"}, "standard_errors": {}, "definitions": {"valence_offset_eV": "The film's valence edge less the substrate's.", "conduction_offset_eV": "The film's conduction edge less the substrate's.", "work_of_separation_J_per_m2": "The energy to part the interface into two relaxed slabs, with the film still strained.", "shortest_distance_across_A": "The shortest distance between an atom of the substrate and one of the film.", "interface_dipole_eV": "How far joining raises the film's levels against the substrate's, from where a common vacuum level puts them."}, "search": ["the learned potential PET-MAD, with D3's dispersion, relaxed 32 placings, and has a work of separation of 0.82 J/m² for this one", "LiBr ends, before relaxing and in one cell of its face, in LiBr, LiBr at 2.7 Å", "NaYS₂ ends, before relaxing and in one cell of its face, in NaYS₂, NaYS₂ at 2.9 Å"], "other_endings": [], "bonding": "shortest distance across 2.51 Å (S–Li, the film's atom first); contacts within 1.17 times their covalent radii and 0.7 Å of both atoms' shortest: S–Li 6.8 per nm² at 2.51–2.72 Å, Y–Br 3.4 per nm² at 2.90 Å, Na–Br 3.4 per nm² at 2.92 Å", "structure": {"cell_A": [[3.848, 0.0, 0.0], [0.0, 7.696, 0.0], [0.0, 0.0, 50.4]], "symbols": "Li Br Li Br Li Br Li Br Li Br Li Br Li Br Li Br Li Br Li Br Li Br Li Br Li Br Li Br S Na Y S S Na Y S S Na Y S S Na Y S S Na Y S S Na Y S S Na Y S", "substrate_atoms": 28, "positions_from_the_learned_potential_A": [[0.0, 3.85, 7.2], [1.93, 1.92, 6.97], [1.94, 1.93, 9.68], [0.0, 3.84, 9.77], [0.0, 0.0, 12.45], [1.92, 1.92, 12.45], [1.92, 1.92, 15.17], [0.0, 0.0, 15.17], [0.0, 0.0, 17.89], [1.92, 1.92, 17.89], [1.92, 1.91, 20.49], [0.0, 0.01, 20.64], [0.0, 7.59, 23.46], [1.92, 1.96, 23.27], [0.0, 0.0, 7.2], [1.93, 5.77, 6.97], [1.94, 5.78, 9.68], [0.0, 7.69, 9.77], [-0.0, 3.85, 12.45], [1.92, 5.77, 12.45], [1.92, 5.77, 15.17], [-0.0, 3.85, 15.17], [-0.0, 3.85, 17.89], [1.92, 5.77, 17.89], [1.92, 5.77, 20.55], [3.85, 3.83, 20.61], [0.0, 3.94, 23.38], [1.93, 5.75, 23.25], [3.85, 7.38, 43.43], [1.92, 1.65, 43.26], [1.92, 5.62, 43.09], [3.85, 3.7, 43.15], [1.92, 5.51, 40.43], [3.84, 7.48, 40.41], [3.85, 3.6, 40.4], [1.92, 1.74, 40.28], [3.84, 3.61, 37.63], [1.92, 5.59, 37.52], [1.92, 1.74, 37.52], [3.85, 7.56, 37.42], [1.92, 1.72, 34.77], [3.84, 3.7, 34.66], [3.84, 7.54, 34.66], [1.92, 5.67, 34.56], [3.84, 7.53, 31.91], [1.92, 1.81, 31.8], [1.92, 5.66, 31.8], [3.85, 3.78, 31.7], [1.92, 5.66, 29.07], [3.84, 7.63, 28.91], [3.84, 3.78, 28.92], [1.92, 1.91, 28.87], [3.85, 3.75, 26.17], [1.93, 5.76, 26.15], [1.92, 1.82, 26.13], [3.85, 0.02, 25.99]], "relaxed_positions_A": [[0.0, 3.85, 7.2], [1.93, 1.92, 6.97], [1.94, 1.93, 9.68], [0.0, 3.84, 9.77], [0.0, 0.0, 12.45], [1.92, 1.92, 12.45], [1.92, 1.92, 15.17], [0.0, 0.0, 15.17], [0.0, 0.0, 17.89], [1.92, 1.92, 17.89], [1.92, 1.92, 20.53], [-0.0, 0.01, 20.62], [-0.0, 7.59, 23.52], [1.92, 1.95, 23.29], [0.0, 0.0, 7.2], [1.93, 5.77, 6.97], [1.94, 5.78, 9.68], [0.0, 7.69, 9.77], [0.0, 3.85, 12.45], [1.92, 5.77, 12.45], [1.92, 5.77, 15.17], [0.0, 3.85, 15.17], [0.0, 3.85, 17.89], [1.92, 5.77, 17.89], [1.92, 5.76, 20.6], [3.85, 3.83, 20.6], [-0.0, 3.92, 23.48], [1.92, 5.74, 23.27], [3.85, 7.4, 43.47], [1.93, 1.68, 43.3], [1.92, 5.64, 43.13], [3.85, 3.72, 43.19], [1.92, 5.53, 40.47], [3.85, 7.51, 40.45], [3.85, 3.62, 40.44], [1.92, 1.76, 40.32], [3.85, 3.64, 37.67], [1.92, 5.61, 37.57], [1.92, 1.76, 37.57], [3.85, 7.58, 37.46], [1.92, 1.75, 34.81], [3.85, 3.72, 34.7], [3.85, 7.57, 34.7], [1.92, 5.69, 34.6], [3.85, 7.56, 31.95], [1.92, 1.83, 31.84], [1.92, 5.68, 31.84], [3.85, 3.81, 31.74], [1.92, 5.67, 29.09], [3.85, 7.63, 28.97], [3.85, 3.8, 28.97], [1.92, 1.91, 28.9], [3.85, 3.74, 26.19], [1.92, 5.76, 26.19], [1.92, 1.82, 26.19], [3.85, 0.01, 26.03]], "largest_force_eV_per_A": 0.045}, "run_times": ["structure search with the learned potential PET-MAD and D3 (56 atoms): 123 s on 16 vCPUs (AMD EPYC).", "r²SCAN+rVV10 potentials and edges of a bulk crystal in our DFT code, 2 runs (2 to 4 atoms): 5 to 6 s each on 16 vCPUs (AMD EPYC).", "HSE06 band edges of a bulk crystal in our DFT code, 2 runs (2 to 4 atoms): 5 to 6 s each on 16 vCPUs (AMD EPYC).", "r²SCAN+rVV10 relaxation of a slab in our DFT code, 3 runs (28 to 56 atoms): 20 to 71 s each on 16 vCPUs (AMD EPYC, Intel Xeon).", "r²SCAN+rVV10 single point of a slab in our DFT code, 3 runs (28 to 56 atoms): 19 to 47 s each on 16 vCPUs (Intel Xeon)."]}